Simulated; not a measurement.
{"material": "amorphous Si₅₁Mg₄₂Ti₇ oxynitride with 9% N", "family": "silicate, aluminate and oxynitride glasses", "design": {"Al": 0, "Mg": 42, "Sr": 0, "La": 0, "Y": 0, "Sc": 0, "Ta": 0, "Ti": 7, "nitrogen": 9}, "nominal_atomic_percent": {"Si": 20.3, "Mg": 16.72, "Ti": 2.79, "O": 54.77, "N": 5.42}, "method": "One small cell of this glass, which a learned potential quenched from the melt. r²SCAN in the DFT code relaxed the atoms without spin, in a cell whose volume the potential had set, and HSE06 was run on the result. A gap lies between a cell's highest filled and lowest empty levels at Γ, so tail and defect states count. The formation energy is from the elements' crystals and O₂ and N₂ molecules, with no correction. The quench is many orders of magnitude faster than any real melt's, and the glass has no hydrogen or pores, so a deposited film may be denser or lighter. This composition may crystallise, unmix or lose nitrogen when it is really melted.", "check_against_measurements": "None of these values has been checked against measurements.", "atoms_in_the_cell": {"Mg": 13, "N": 4, "O": 43, "Si": 16, "Ti": 2}, "shows_crystalline_order": false, "formation_energy_ev_per_atom": -2.759, "r2scan_gap_ev": 2.706, "hse06_gap_ev": 3.88, "relaxation": {"converged": true, "steps": 5, "energy_change_ev": -0.098, "largest_force_left_ev_per_angstrom": 0.056}, "structure_from_the_learned_potential": {"cubic_cell_side_angstrom": 9.956, "positions_angstrom": {"Mg": [[2.335, 0.963, 3.461], [8.654, 4.399, 1.547], [7.624, 9.377, 1.321], [0.172, 1.558, 5.981], [3.069, 6.194, 6.623], [1.005, 3.773, 8.158], [0.255, 6.186, 5.872], [4.958, 2.917, 7.798], [8.89, 6.793, 3.182], [0.782, 4.159, 3.651], [6.092, 4.834, 0.455], [8.717, 1.596, 3.382], [3.436, 9.464, 6.59]], "N": [[9.131, 4.655, 7.126], [9.288, 8.269, 8.447], [2.139, 9.432, 8.367], [4.172, 3.783, 6.066]], "O": [[1.557, 2.762, 6.554], [8.807, 0.994, 0.789], [7.136, 5.808, 2.339], [7.171, 0.332, 3.144], [7.099, 3.248, 1.111], [4.472, 8.712, 0.831], [2.202, 4.702, 0.774], [8.791, 2.638, 5.13], [6.438, 7.087, 4.594], [4.57, 3.779, 9.537], [2.317, 7.212, 1.49], [8.785, 7.786, 1.424], [5.41, 9.568, 5.034], [0.292, 6.36, 9.823], [1.449, 7.334, 6.91], [6.98, 3.398, 8.451], [6.786, 4.218, 5.736], [0.247, 9.589, 6.453], [4.449, 7.638, 6.401], [1.884, 5.063, 5.316], [1.528, 0.859, 1.728], [4.7, 6.981, 2.682], [2.313, 2.838, 4.083], [6.166, 0.737, 0.619], [9.785, 2.961, 2.35], [2.625, 5.078, 8.228], [9.308, 3.518, 9.56], [0.071, 7.751, 4.493], [1.554, 2.101, 9.166], [3.61, 1.126, 0.235], [0.306, 5.575, 2.32], [0.202, 0.539, 4.159], [5.733, 2.178, 4.43], [7.193, 8.249, 9.545], [7.005, 8.448, 6.821], [4.504, 0.618, 2.72], [3.87, 1.255, 7.639], [2.364, 9.407, 4.859], [7.853, 5.707, 9.506], [5.22, 4.722, 3.739], [4.354, 6.141, 0.222], [9.057, 5.155, 4.542], [7.628, 0.679, 8.271]], "Si": [[4.671, 0.331, 1.079], [2.738, 0.969, 8.817], [5.911, 6.131, 3.349], [7.746, 9.018, 8.178], [3.402, 4.858, 9.605], [2.577, 3.547, 5.543], [3.924, 7.302, 1.321], [8.302, 4.383, 8.553], [5.755, 0.683, 3.835], [1.255, 6.029, 1.102], [8.763, 7.264, 9.807], [0.741, 9.145, 4.902], [5.845, 8.123, 5.735], [5.44, 3.691, 4.982], [0.848, 8.617, 7.726], [8.408, 4.133, 5.653]], "Ti": [[7.445, 1.941, 9.818], [0.504, 1.927, 0.887]]}}, "structure_relaxed_by_dft": {"cubic_cell_side_angstrom": 9.956, "positions_angstrom": {"Mg": [[2.296, 0.958, 3.474], [8.661, 4.388, 1.554], [7.624, 9.367, 1.309], [0.166, 1.554, 5.991], [3.055, 6.205, 6.616], [1.026, 3.789, 8.17], [0.257, 6.194, 5.844], [4.927, 2.901, 7.792], [8.924, 6.807, 3.155], [0.807, 4.169, 3.627], [6.102, 4.816, 0.42], [8.722, 1.605, 3.403], [3.418, 9.453, 6.614]], "N": [[9.133, 4.661, 7.112], [9.272, 8.284, 8.455], [2.132, 9.42, 8.373], [4.169, 3.743, 6.06]], "O": [[1.553, 2.769, 6.567], [8.793, 1.001, 0.758], [7.157, 5.804, 2.363], [7.189, 0.317, 3.137], [7.098, 3.246, 1.126], [4.472, 8.714, 0.831], [2.215, 4.732, 0.756], [8.784, 2.634, 5.14], [6.437, 7.079, 4.609], [4.567, 3.779, 9.532], [2.333, 7.219, 1.488], [8.793, 7.793, 1.418], [5.421, 9.577, 5.032], [0.307, 6.389, 9.806], [1.425, 7.318, 6.919], [6.985, 3.41, 8.479], [6.783, 4.22, 5.726], [0.243, 9.583, 6.452], [4.443, 7.65, 6.399], [1.894, 5.058, 5.308], [1.457, 0.831, 1.728], [4.725, 6.981, 2.683], [2.296, 2.829, 4.084], [6.161, 0.724, 0.625], [9.788, 2.954, 2.347], [2.645, 5.082, 8.216], [9.325, 3.542, 9.56], [0.075, 7.756, 4.483], [1.556, 2.096, 9.188], [3.596, 1.126, 0.269], [0.313, 5.575, 2.296], [0.222, 0.547, 4.152], [5.761, 2.183, 4.401], [7.189, 8.242, 9.554], [6.995, 8.443, 6.823], [4.512, 0.601, 2.73], [3.86, 1.25, 7.674], [2.358, 9.424, 4.876], [7.862, 5.712, 9.516], [5.22, 4.72, 3.734], [4.38, 6.142, 0.223], [9.059, 5.144, 4.525], [7.602, 0.683, 8.269]], "Si": [[4.667, 0.335, 1.092], [2.727, 0.947, 8.834], [5.928, 6.125, 3.361], [7.725, 9.024, 8.188], [3.415, 4.875, 9.598], [2.564, 3.539, 5.537], [3.94, 7.299, 1.318], [8.316, 4.393, 8.55], [5.777, 0.675, 3.829], [1.262, 6.049, 1.088], [8.758, 7.279, 9.796], [0.741, 9.152, 4.905], [5.837, 8.128, 5.74], [5.435, 3.688, 4.976], [0.838, 8.606, 7.732], [8.407, 4.134, 5.643]], "Ti": [[7.423, 1.943, 9.843], [0.484, 1.908, 0.876]]}}, "run_times": ["a learned potential's quench at 7 K/ps in LAMMPS, 4 melts to a run, 4 runs (399 to 402 atoms): 4,935 to 5,025 s each on 4 vCPUs (AMD EPYC).", "a learned potential's quench of 6 small cells in LAMMPS (78 atoms): 260 s on 4 vCPUs (AMD EPYC).", "r²SCAN relaxation, 6 runs (78 to 80 atoms): 37 to 82 s each on 16 vCPUs (AMD EPYC, Intel Xeon).", "r²SCAN single point, 6 runs (78 to 80 atoms): 6 to 18 s each on 16 vCPUs (AMD EPYC, Intel Xeon).", "HSE06 single point, 6 runs (78 to 80 atoms): 12 to 21 s each on 16 vCPUs (AMD EPYC)."]}